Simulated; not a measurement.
{"formula": "NaS3", "space_group": "P2_1/c", "property": "orbital make-up of the electronic states", "method": {"name": "r²SCAN, with Löwdin's projections of the states", "program": "our DFT code", "known_error": "In our tests on 61 crystals, our DFT code and VASP agreed within 0.05 eV on a centre and 1 point on a share nine times in ten, but another choice of orbitals often changes a share by 10 to 60% of itself, and typically moves a centre by 0.1 eV, or by 0.3 for an early metal's d and 0.7 for a metal's p."}, "notes": ["Our DFT code projects the states on free atoms' orbitals, made orthogonal by Löwdin's method, and our own script averages over energy, so counts and shares are approximate.", "A shell's centre is the mean energy of the middle 80% of its filled states, over all its element's atoms, and its marks are the means around their 10% and 90% points. Its count includes its share of the bonds, so a formally empty shell has one too.", "Energies are from the valence-band top, and states are counted down to −17 eV. A shell may have gaps between its marks, so its centre is a mean and needn't be a level. Weight in a distant band can pull a mark far out, and the centre too.", "The shares of the highest filled and the lowest empty state are means over any states that are degenerate with them. Those within 0.3 eV can differ, since a flatter band nearby can outweigh that state.", "The rest of the states lies in shells that aren't named, such as most elements' outer s, or in no orbital, as between the atoms. Most metals' empty p shells aren't projected on, so their neighbours' counts and shares take in part of that weight."], "values": {"filled_shells": {"S 3p": {"electrons_per_atom": 4.3, "centre_eV": -3.21, "lower_mark_eV": -7.5, "upper_mark_eV": -0.9}}, "shares_within_0.3_eV_of_the_valence_band_top_percent": {"S 3p": 96, "the rest": 4}, "shares_within_0.3_eV_of_the_conduction_band_bottom_percent": {"S 3p": 95, "the rest": 5}, "shares_of_the_highest_filled_state_percent": {"S 3p": 98, "the rest": 2}, "shares_of_the_lowest_empty_state_percent": {"S 3p": 94, "the rest": 6}}, "structure": {"cell": {"a": 5.733, "b": 12.084, "c": 5.725, "beta": 100.47}, "sites": [["Na", "4e", 0.0075, 0.1254, 0.2565], ["S", "4e", 0.0472, 0.126, 0.7624], ["S", "4e", 0.408, 0.1238, 0.8626], ["S", "4e", 0.5, 0.1013, 0.2076]], "relaxed_in": "r²SCAN", "starting_structure": "a guess, made by putting other elements into another crystal's structure, and relaxing or resizing it with learned potentials"}, "ground_state": {"method": "r²SCAN", "program": "our DFT code", "energy_above_hull_meV_per_atom": 2, "magnetic_order": "none"}, "notes_on_the_results": {"notes": ["The remaining notes are on the crystal's structure and ground state.", "The crystal's relaxation began in space group Pc with 16 atoms in the primitive cell, and ended within 0.03 Å of the higher symmetry of space group P2_1/c.", "At its size, the gap in r²SCAN is typically 20 to 40% too narrow, by our tests, and can be under half the real one."]}, "run_times": {"this_property": ["Our DFT code, r²SCAN single point with density of states (16 atoms, 75 k-points, 500-point k-mesh for the density of states): 2.2 min on 16 vCPUs (Intel Xeon)."]}}